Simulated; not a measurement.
{"film": "amorphous In–Ga–Zn oxide (In:Ga:Zn = 10:1:1)", "defect": "one H in an oxygen vacancy", "series": "Single H atoms in oxygen vacancies in amorphous In–Ga–Zn oxide (In:Ga:Zn = 10:1:1), from site to site", "method": "Plane-wave PAW DFT in our DFT code, at the one k-point (¼, ¼, ¼) and at the film's own fixed lattice. r²SCAN found the structures, with the middle of a smooth cutoff at 330 eV in the searches and then at 540 eV. HSE06, DD-PBE0 and HISS are single points at those structures, at 510 eV. DD-PBE0 has 1/ε∞ = 0.25 of exact exchange, by the film's calculated ε∞, and HISS is a double range-separated hybrid. An even number of electrons was relaxed without spin, and then tested for a lower magnetic state in r²SCAN, but in the hybrids only at saddles with a narrow gap. \"HSE06, relaxed\" is no single point, but has each structure converged again in HSE06. At each charge DFT relaxed starting structures about the site, and for a full shell that stayed there a learned potential proposed more. The lowest form at the site was taken, which needn't be the lowest in the cell. Where hops were searched, it then settled, step by step, into any lower minimum that it reaches with its electrons kept, either over less than 0.2 eV or, if that minimum is no hop away, by a way no higher than its lowest hop. Values are for the settled form unless they say otherwise. Only forms with the H on metal were searched, and a hydroxyl beside trapped electrons may lie lower. Further electrons count as the defect's if a metal within 4.2 Å of the H has a good share of them, so their trap may be a new bond beside it. Some starts at −1 moved metals or an O by 1 to 3 Å to make room for one, and how fast such a form arises is unknown. The learned potential followed up only the first round of those starts, and only where that gave a new or lower form. A hop moves an O or H by over 1.5 Å to another site, or changes what an H is bonded to. It keeps any trapped electrons at every minimum and saddle on its way, and in r²SCAN has a barrier back of at least 0.15 eV. Its barrier is r²SCAN's highest saddle over the start, with no zero-point energy or correction for images. Where it has several, those within 0.1 eV of that one were tested too, and some lower ones, as where its prefactor is large. Its rate adds the waiting time over any of them that lengthens the wait by a quarter or more in some method. An untested one may still be the slowest. A rate is along that one way, and counts no time in any minimum but the start. A hop's end may fall further. A single hop may be undone, so these aren't the activation energies of diffusion. Climbing-image nudged elastic bands (NEBs) ran towards the likeliest neighbouring minima. A saddle was sought at each hump, and any that converged was relaxed down both sides, until saddles, or NEBs with no hump, joined the two ends, or a few rounds had run. The lowest hops found are given, with each sort of end in turn. Rates are from harmonic transition-state theory with quantum modes and no thermal expansion, times Skodje and Truhlar's tunnelling factor for a parabolic barrier. A prefactor is one saddle's rate divided by exp(−barrier/kT), so it includes the zero-point energy, which the barrier leaves out. Every method's rate has r²SCAN's prefactor, in which any other mode within 15 cm⁻¹ of zero counts as 15. The modes are the whole cell's, at the lower cutoff. Structures and charges are r²SCAN's. In, Ga and Zn count as bonded to O within 2.65, 2.35 and 2.5 Å, and to H within 2.45, 2.2 and 2.25. A bond to O is broken or made if it passes that by 0.15 Å on both sides. Coordinates are in Å from the O, the vacant site, the H or the middle of two H.", "film's_making": "The film is modelled by 7 cubic, periodic and stoichiometric cells of 177 atoms, with no surface and no hydrogen of their own. A learned potential cooled each from a melt, at 30 K/ps from 1,900 to 700 K, at no pressure. Most compositions were cooled more slowly, but those like this one then tend to crystallise. 1 more of this film's cells was dropped for beginning to crystallise. r²SCAN relaxed the cells to zero pressure, though a cube keeps a shear stress of about 1 GPa, and aged them: it put a vacancy (neutral, and +2) or a proton at each O, or a hydride beside each metal atom, relaxed, undid that and relaxed again, and kept any form that was over 0.04 eV lower with no O–O or metal–metal bond. A wider search can still find lower ones. A sputtered or ALD film isn't made so, and its structure may differ.", "known_errors": "At 34 sites r²SCAN's search was repeated with twice the effort and another seed. Of their 50 lowest barriers, 37 stayed within 0.05 eV. The rest moved by a median of 24%, and three several-fold, mostly as the defect began in another form. At the full cutoff and with opposite finite differences, 12 hops' r²SCAN prefactors moved by 0.08 of a decade (root mean square; 20%), but the harmonic approximation itself wasn't tested. Converged again in cells eight times as large, in r²SCAN at the lower cutoff, 61 barriers moved by 0.10 eV (root mean square; 12% of their mean), and most where the defect rearranges the film widely. Nine more had saddles whose filled level lay over r²SCAN's conduction edge or within 0.3 eV of it, and at least four of those ionised. Even with their electrons kept at the defect, the nine fell by 25% on average (17% in HSE06 at those structures), and two by over 75%. At the same structures, 31 r²SCAN barriers differed in VASP by 0.05 eV (root mean square; 6%). Against the RPA at the same structures, 36 barriers of defects with H were on average 12% lower in r²SCAN, and 7 to 8% in HSE06 and DD-PBE0, while HISS's scattered by 12%. For 24 of bare vacancies, the root mean square difference was 5% in HSE06 and DD-PBE0, 10% in r²SCAN and 14% in HISS.", "lab_check": "We found no measured barrier or rate that is known to be this defect's, so these values are unchecked. Models of films' anneals and transistors' drift that were built on like calculations have missed their tests against measurements.", "cell": {"atoms": "In60 Ga6 Zn6 O105", "side_Å": 13.31, "film's_density_g/cm³": 6.57}, "site": "cell 2, site 77 (In2GaZn), an O that was chosen at random, apart from its cell's others", "charges": [{"charge": "+1", "start": {"vacant_O_site_in_the_perfect_film": {"its_metals_(and_how_many_O_each_has)": "Zn at 1.97 Å (4 O), In at 2.13 Å (6 O), Ga at 2.15 Å (5 O), In at 2.21 Å (5 O)", "Bader_charge_e": -1.29, "electron's_potential_energy_over_the_mean_at_O_eV": 0.16}, "hydrogen_is": "H on metal", "hydrogen": [{"nearest_O_Å": 2.698, "its_metals": "In at 1.92 Å (5 O), In at 2.15 Å (4 O)", "Bader_charge_e": -0.47}]}, "search": "36 relaxations at neighbouring places, 10 NEBs and 14 saddles", "ionising": "It can give electrons to the conduction band, as it becomes a hydroxyl. In r²SCAN the lowest such way found has its top 1.17 eV over the start. That is only an upper bound, and has no rate, since the band lies well over its true edge at this k-point. That way is lower than any hop that was found at this charge, so in r²SCAN it would probably ionise first.", "hops": [{"hop": "from H on metal to a hydroxyl", "saddles_on_the_way": 1, "H_moves_Å": [3.72], "film's_change": {"furthest_move": "O by 0.72 Å", "move_over_0.5_Å": "1 O", "bonds_broken": "1 In–O"}, "saddle": {"its_unstable_mode_moves_most": "H", "hydrogen": [{"nearest_O_Å": 1.44, "next_O_Å": 2.59, "between_those_O_Å": 2.8, "nearest_O's_metals": "In at 2.08 Å (5 O), In at 2.13 Å (5 O), In at 2.26 Å (5 O)", "its_metals": "In at 1.81 Å (3 O), In at 2.08 Å (5 O)", "Bader_charge_e": -0.07}], "atoms_within_3.5_Å_of_the_moving_H_xyz": "H 0.00 0.00 0.00; O 0.77 0.59 -1.07; In -1.03 -0.07 1.48; In 1.04 -1.63 -0.77; In -0.99 0.56 -2.26; O -0.80 -1.57 -1.89; O -1.40 1.97 1.20; O 2.41 -1.14 0.69; In 1.94 1.99 -0.08; O 0.57 -0.37 2.92; O -2.71 1.25 -1.51; Ga 2.00 -1.48 2.43", "imaginary_wavenumber_cm⁻¹": 935}, "end": {"hydrogen_is": "a hydroxyl", "hydrogen": [{"nearest_O_Å": 1.025, "next_O_Å": 1.54, "between_those_O_Å": 2.5, "nearest_O's_metals": "In at 2.09 Å (5 O), In at 2.16 Å (5 O)", "Bader_charge_e": 0.63}], "trapped_electrons": {"of_the_highest_filled_level": "In with 4 O has 18% (and gains 0.57 e), In with 3 O has 17% (and gains 0.54 e)", "closest_of_those_metals": "In–In at 2.92 Å, against 3.26 in the perfect film"}}, "end_over_the_start_eV": {"r²SCAN": 0.12, "HSE06": 0.07, "DD-PBE0": 0.08, "HISS": 0.28, "HSE06, relaxed": 0.07}, "barrier_eV": {"r²SCAN": 1.81, "HSE06": 1.82, "DD-PBE0": 1.83, "HISS": 1.97, "HSE06, relaxed": 1.82}, "barrier's_range_across_methods": {"eV": 0.15, "percent_of_their_mean": 8}, "zero-point_change_eV": -0.03, "rates": {"100 °C": {"prefactor_THz": 70.0, "log10_of_the_rate_per_second": {"r²SCAN": -10.6, "HSE06": -10.7, "DD-PBE0": -10.9, "HISS": -12.7, "HSE06, relaxed": -10.7}, "range_in_decades": 2.1, "H's_rate_over_D's": 1.9}, "250 °C": {"prefactor_THz": 50.0, "log10_of_the_rate_per_second": {"r²SCAN": -3.8, "HSE06": -3.8, "DD-PBE0": -4.0, "HISS": -5.2, "HSE06, relaxed": -3.8}, "range_in_decades": 1.5, "H's_rate_over_D's": 1.5}, "400 °C": {"prefactor_THz": 45.0, "log10_of_the_rate_per_second": {"r²SCAN": 0.1, "HSE06": 0.0, "DD-PBE0": -0.1, "HISS": -1.1, "HSE06, relaxed": 0.0}, "range_in_decades": 1.2, "H's_rate_over_D's": 1.4}}}]}], "note_on_the_runs": "A run of rough relaxations has up to four, with the time of all and the steps of the longest.", "run_times": ["rough r²SCAN relaxations of a search, in our DFT code, 9 runs (177 atoms): 500 to 685 s each on 8 vCPUs (AMD EPYC).", "rough r²SCAN bands, with their saddles and descents, in our DFT code, 10 runs (177 atoms): 427 to 4,322 s each on 8 vCPUs (AMD EPYC).", "r²SCAN saddle search and single point, in our DFT code, 2 runs (177 atoms): 418 to 932 s each on 8 vCPUs (AMD EPYC).", "single points in HSE06, DD-PBE0, HISS, with the search for lower states, in our DFT code, 2 runs (177 atoms): 52 to 102 s each on one H200.", "HSE06 saddle search and single point, in our DFT code (177 atoms): 35 s on one H200.", "r²SCAN relaxation and single point, in our DFT code (177 atoms): 360 s on 8 vCPUs (AMD EPYC).", "HSE06 relaxation and single point, in our DFT code (177 atoms): 44 s on one H200.", "the whole cell's rough r²SCAN force constants, by finite differences, in our DFT code, 2 runs (177 atoms): 205 to 258 s each on one H200."]}